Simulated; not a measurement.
{"formula": "La7BiBr12", "space_group": "R-3m", "property": "orbital make-up of the electronic states", "method": {"name": "r²SCAN+rVV10, with Löwdin's projections of the states", "program": "our DFT code", "known_error": "In our tests on 61 crystals, our DFT code and VASP agreed within 0.05 eV on a centre and 1 point on a share nine times in ten, but another choice of orbitals often changes a share by 10 to 60% of itself, and typically moves a centre by 0.1 eV, or by 0.3 for an early metal's d and 0.7 for a metal's p."}, "notes": ["Our DFT code projects the states on free atoms' orbitals, made orthogonal by Löwdin's method, and our own script averages over energy, so counts and shares are approximate.", "A shell's centre is the mean energy of the middle 80% of its filled states, over all its element's atoms, and its marks are the means around their 10% and 90% points. Its count includes its share of the bonds, so a formally empty shell has one too.", "Energies are from the Fermi level, and states are counted down to −12 eV, or −17 for La 5d, Bi 6s, Bi 6p and Br 4p. A shell may have gaps between its marks, so its centre is a mean and needn't be a level. Weight in a distant band can pull a mark far out, and the centre too.", "Densities of states are of both spins, and are converged to about 5%, except beside narrow peaks and in dips. Those at the Fermi level are averaged over about 0.1 eV, so beside a steep edge they take in its tail.", "The rest of the states lies in shells that aren't named, such as most elements' outer s, or in no orbital, as between the atoms. Most metals' empty p shells aren't projected on, so their neighbours' counts and shares take in part of that weight.", "The d shell of La is wide enough to take in part of the neighbours' states, so its weight in the filled states and at the Fermi level can be too high.", "The f shell of La is empty in the free atom, so its count is mixed in from other states, and its weight in the filled states and at the Fermi level depends much on the projection.", "These states are calculated without spin–orbit coupling, which would split Bi 6p and Br 4p."], "structure": {"cell": {"a": 15.663, "c": 8.506}, "sites": [["La", "3a", 0, 0, 0], ["La", "18h", 0.1036, 0.8964, 0.2545], ["Bi", "3b", 0, 0, 0.5], ["Br", "18g", 0.2652, 0, 0.5], ["Br", "18h", 0.1072, 0.8928, 0.8823]], "relaxed_in": "r²SCAN+rVV10", "starting_structure": "a guess, made by putting other elements into a known structure and scaling its cell"}, "values": {"filled_shells": {"La 5d": {"electrons_per_atom": 1.8, "centre_eV": -3.35, "lower_mark_eV": -6.8, "upper_mark_eV": -0.5}, "La 4f": {"electrons_per_atom": 0.2, "centre_eV": -3.07, "lower_mark_eV": -5.9, "upper_mark_eV": -0.2}, "Bi 6s": {"electrons_per_atom": 1.7, "centre_eV": -10.86, "lower_mark_eV": -10.9, "upper_mark_eV": -10.8}, "Bi 6p": {"electrons_per_atom": 3.8, "centre_eV": -2.19, "lower_mark_eV": -3.3, "upper_mark_eV": -2.0}, "Br 4p": {"electrons_per_atom": 5.3, "centre_eV": -5.35, "lower_mark_eV": -6.5, "upper_mark_eV": -4.3}}, "states_at_the_fermi_level_per_eV_per_atom": 0.25, "mean_states_per_eV_per_atom_in_ranges_from_the_fermi_level": {"−1.5 to 0 eV": 0.2, "−0.3 to 0 eV": 0.18, "0 to 0.3 eV": 0.33, "0 to 1.5 eV": 3.03}, "shares_at_the_fermi_level_percent": {"La 5d": 68, "La 4f": 20, "Br 4p": 4, "Bi 6p": 2, "the rest": 6}, "states_at_the_fermi_level_per_eV_per_atom_of_its_element": {"La 5d": 0.49, "La 4f": 0.14, "Bi 6s": 0.015, "Bi 6p": 0.089, "Br 4p": 0.017}}, "ground_state": {"method": "r²SCAN+rVV10", "program": "our DFT code", "energy_above_hull_meV_per_atom": 75, "magnetic_order": "none"}, "notes_on_the_results": {"notes": ["Within 1.5 eV of the Fermi level the density of states, per eV and atom and averaged over about 0.1 eV, is highest (9.93) at +1.05 eV. It stays above half of that from +0.88 to +1.28 eV. Unaveraged, it is under 0.002, as in a gap or a very light band, from about −1.89 to −1.19 eV.", "The remaining notes are on the crystal's structure and ground state.", "The crystal's relaxation began in space group R-3 with 20 atoms in the primitive cell, and ended within 0.03 Å of the higher symmetry of space group R-3m."]}, "run_times": {"this_property": ["Our DFT code, r²SCAN+rVV10 single point with density of states (20 atoms, 5×5×5 k-mesh, 9×9×9 k-mesh for the density of states): 1.9 min on 16 vCPUs (Intel Xeon)."]}}